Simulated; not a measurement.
{"series": "Adsorption of MgCp2 on monoclinic HfO₂(-111)", "what_changes": "how the surface is ended", "about": "These values are gathered from the members' own records, and the series may have further members that aren't given here. A pair of members is compared in the methods that have both. The methods disagree on it if two put it in opposite orders, each by more than any stated margin, and it's otherwise too close to tell if one is within that margin. Signs are counted likewise. A percentage is null where the mean size is within the margin. Agreement between methods doesn't show that they're right.", "quantities": [{"quantity": "adsorption energy, in eV", "methods_and_checks": ["Plane-wave PAW DFT, with one adsorbate in a periodic slab's cell. A learned potential proposed the poses, r²SCAN+rVV10 relaxed the best, and the other functionals took its lowest structure, which they relaxed again on metals and left as it was elsewhere, so another form may be lower in them. Each value is for the lowest structure found in which the adsorbate stays whole, counted from the clean slab and the free adsorbate, and is negative for binding. A member that reacted in every start, or in effect in its lowest structure, is missing. Reactions weren't searched for and no barrier was calculated, so a member with no remark on a lower product may be only metastable too. Members can also differ in their cell, as each one's coverage shows, and unlike surfaces in their slab's thickness and in how fully they're ended."], "members": [{"member": "bare monoclinic HfO₂(-111)", "note": "0.8 per nm²; Mg bonded to the surface's O at 1.92 Å, with 7 Mg–C bonds much stretched; its class is unchecked against measurements; its own record has a doubt", "r²SCAN+rVV10": -2.56, "rev-vdW-DF2": -2.11, "RPBE-D3": -1.97, "HSE06-D3": -2.77, "ωB97M-V": -2.67}, {"member": "chlorinated monoclinic HfO₂(-111), with 2.3 terminal Cl and 6.9 bridging Cl per nm²", "note": "0.8 per nm²; no bond to the surface; its class is unchecked against measurements", "r²SCAN+rVV10": -0.52, "rev-vdW-DF2": -0.46, "RPBE-D3": -0.45, "HSE06-D3": -0.6, "ωB97M-V": -0.6}, {"member": "fluorinated monoclinic HfO₂(-111), with 18.3 F per nm²", "note": "0.8 per nm²; C bonded to the surface's Hf at 2.30 Å, with 3 Mg–C bonds much stretched, with 2 Hf–O and 3 Hf–F bonds of the slab opened; counted from a metastable form of the clean slab; its class is unchecked against measurements; its own record has a doubt", "r²SCAN+rVV10": -1.05, "rev-vdW-DF2": -1.01, "RPBE-D3": -1.24, "HSE06-D3": -1.23, "ωB97M-V": -1.1}, {"member": "hydroxylated monoclinic HfO₂(-111), with 2.3 terminal OH and 2.3 bridging OH per nm²", "note": "0.8 per nm²; Mg bonded to the surface's O at 1.94 Å, with 6 Mg–C bonds much stretched; its class is unchecked against measurements; its own record has a doubt", "r²SCAN+rVV10": -1.99, "rev-vdW-DF2": -1.68, "RPBE-D3": -1.81, "HSE06-D3": -2.17, "ωB97M-V": -2.04}, {"member": "hydroxylated monoclinic HfO₂(-111), with 2.3 terminal OH, 2.3 bridging OH and 2.3 H₂O per nm²", "note": "0.8 per nm²; Mg bonded to the surface's O at 2.00 Å, with 3 Mg–C bonds much stretched, with 1 O–H bond of the slab opened; its class is unchecked against measurements; its own record has a doubt", "r²SCAN+rVV10": -1.45, "rev-vdW-DF2": -1.12, "RPBE-D3": -1.17, "HSE06-D3": -1.6, "ωB97M-V": -1.48}], "agreement": {"margin": 0.05, "all methods": {"on_each_member's_sign": {"agree": 5, "disagree": 0}, "on_each_pair's_order": {"agree": 9, "disagree": 1}}, "rev-vdW-DF2 against r²SCAN+rVV10": {"on_each_member's_sign": {"agree": 5, "disagree": 0}, "on_each_pair's_order": {"agree": 10, "disagree": 0}, "mean_difference": 0.238, "mean_absolute_difference_as_percent_of_the_mean_size": 15.7, "mean_absolute_difference_in_changes_between_members_as_percent_of_their_mean_size": 21.7}, "RPBE-D3 against r²SCAN+rVV10": {"on_each_member's_sign": {"agree": 5, "disagree": 0}, "on_each_pair's_order": {"agree": 9, "disagree": 1}, "mean_difference": 0.186, "mean_absolute_difference_as_percent_of_the_mean_size": 17.3, "mean_absolute_difference_in_changes_between_members_as_percent_of_their_mean_size": 35.3}, "HSE06-D3 against r²SCAN+rVV10": {"on_each_member's_sign": {"agree": 5, "disagree": 0}, "on_each_pair's_order": {"agree": 10, "disagree": 0}, "mean_difference": -0.16, "mean_absolute_difference_as_percent_of_the_mean_size": 10.6, "mean_absolute_difference_in_changes_between_members_as_percent_of_their_mean_size": 5.8}, "ωB97M-V against r²SCAN+rVV10": {"on_each_member's_sign": {"agree": 5, "disagree": 0}, "on_each_pair's_order": {"agree": 10, "disagree": 0}, "mean_difference": -0.064, "mean_absolute_difference_as_percent_of_the_mean_size": 4.2, "mean_absolute_difference_in_changes_between_members_as_percent_of_their_mean_size": 3.8}}}]}